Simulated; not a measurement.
{"series": "The size of Ta on a site of Al in crystals with a gap, at the charge +2", "what_changes": "the host", "about": "These values are gathered from the members' own records, and the series may have further members that aren't given here. A pair of members is compared in the methods that have both. The methods disagree on it if two put it in opposite orders, each by more than any stated margin, and it's otherwise too close to tell if one is within that margin. Signs are counted likewise. A percentage is null where the mean size is within the margin. Agreement between methods doesn't show that they're right.", "quantities": [{"quantity": "the relaxation volume with the Fermi level tied to the conduction band's edge, in Å³", "methods_and_checks": ["Plane-wave PAW DFT, from supercells' stresses, with each method on its own lattice. Against measurements, and as a share of their mean size, HSE06 missed the volumes of 12 dopants in Si, Ge, GaAs and diamond by 20% on average, the pressure shifts of 16 levels in Si, Ge, GaAs and InP by 19%, and the traceless dipoles of 6 defects in Si and diamond by 26%, with every clear sign right. Most of those levels' shifts are largely the band's own. No other host was checked, and so no oxide or nitride."], "members": [{"member": "wurtzite AlN", "HSE06": 20.4, "DD-r²SCAN": 20.4, "r²SCAN": 20.2}, {"member": "α-Al2O3", "HSE06": 26.3, "DD-r²SCAN": 25.8, "r²SCAN": 26.0}], "agreement": {"margin": 0.7, "all methods": {"on_each_member's_sign": {"agree": 2, "disagree": 0}, "on_each_pair's_order": {"agree": 1, "disagree": 0}}, "DD-r²SCAN against HSE06": {"on_each_member's_sign": {"agree": 2, "disagree": 0}, "on_each_pair's_order": {"agree": 1, "disagree": 0}, "mean_difference": -0.25, "mean_absolute_difference_as_percent_of_the_mean_size": 1.1, "mean_absolute_difference_in_changes_between_members_as_percent_of_their_mean_size": 8.5}, "r²SCAN against HSE06": {"on_each_member's_sign": {"agree": 2, "disagree": 0}, "on_each_pair's_order": {"agree": 1, "disagree": 0}, "mean_difference": -0.25, "mean_absolute_difference_as_percent_of_the_mean_size": 1.1, "mean_absolute_difference_in_changes_between_members_as_percent_of_their_mean_size": 1.7}}}]}